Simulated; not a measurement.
{"formula": "Gd6ZnSi2S14", "space_group": "P3", "property": "magnetic ground state among collinear orders", "method": {"name": "r²SCAN", "program": "dft", "known_error": "On compounds whose moments are Gd's in our tests, it told rightly whether a magnet has a net moment or is an antiferromagnet in 74 of 88, and gave a net moment to 14 of the 68 antiferromagnets. Its competing phases and elements may have used any of our builds. Put on one zero, their energies agreed within 0.13 meV per atom in nine of ten, but about one magnetic run in fifty ended in another state."}, "notes": ["The moments are spins alone, and a site's is that within a sphere whose radius is about 0.4 of its atom's shortest bond.", "A label such as Gd1 counts that element's sites, in the structure's order.", "The gap in r²SCAN is typically 20 to 30% too narrow, by our tests."], "caution": "Some of these results are doubtful; see the notes after them.", "values": {"magnetic_order": "ferrimagnetic", "kind_of_order_is_decided_in_this_method": false, "net_moment_μB_per_formula_unit": 0.0, "site_moments_μB": {"Gd1": [6.97, -6.97], "Gd2": [6.97, -6.97]}, "list_of_orders": [{"order": "spins opposed in 2/3 of the Gd1–Gd2 pairs at 4.20 Å, 1/3 at 4.23 Å, 2/3 of the Gd1–Gd1 pairs at 5.39 Å, 2/3 of the Gd2–Gd2 pairs at 5.40 Å and all of the Gd1–Gd2 pairs at 5.46 Å", "energy_meV_per_magnetic_atom": -1.4}, {"order": "spins opposed in 2/3 of the Gd1–Gd2 pairs at 4.20 Å, 1/3 at 4.23 Å, 2/3 of the Gd1–Gd1 pairs at 5.39 Å, 2/3 of the Gd2–Gd2 pairs at 5.40 Å and 1/3 of the Gd1–Gd2 pairs at 5.46 Å", "energy_meV_per_magnetic_atom": -1.3}, {"order": "the ground state's order (spins opposed in 2/3 of the Gd1–Gd2 pairs at 4.20 Å, 2/3 at 4.23 Å, 2/3 of the Gd1–Gd1 pairs at 5.39 Å, 2/3 of the Gd2–Gd2 pairs at 5.40 Å and 1/3 of the Gd1–Gd2 pairs at 5.46 Å)", "energy_meV_per_magnetic_atom": -1.3}, {"order": "parallel spins", "energy_meV_per_magnetic_atom": 0}]}, "structure": {"cell": {"a": 9.946, "c": 5.683}, "sites": [["Gd", "3d", 0.1273, 0.3563, 0], ["Gd", "3d", 0.3572, 0.2291, 0.4965], ["Zn", "1a", 0, 0, 0.7606], ["Si", "1b", "1/3", "2/3", 0.415], ["Si", "1c", "2/3", "1/3", 0.9073], ["S", "1b", "1/3", "2/3", 0.7832], ["S", "1c", "2/3", "1/3", 0.2763], ["S", "3d", 0.0902, 0.247, 0.5343], ["S", "3d", 0.1082, 0.5855, 0.2679], ["S", "3d", 0.2483, 0.16, 0.0145], ["S", "3d", 0.5229, 0.108, 0.7618]], "relaxed_in": "r²SCAN", "starting_structure": "a guess, made by putting other elements into another crystal's structure, and relaxing or resizing it with learned potentials"}, "ground_state": {"method": "r²SCAN", "program": "dft", "energy_above_hull_meV_per_atom": 0}, "notes_on_the_results": {"notes": ["By their coarse meshes of k-points, the list's energies can be several meV off.", "The magnetic order is undecided, since the lowest states are too close to rank with confidence. One of them has a net moment of 14.0 μB per formula unit, and the values are for another. Its opposed Gd moments are equal, as in an antiferromagnet, and it counts as ferrimagnetic only because no symmetry relates their sites. Spins are opposed in 2/3 of the Gd1–Gd2 pairs at 4.20 Å and in 2/3 at 4.23 Å. The pairs that S bridges at over 140° are Gd–S–Gd at 5.39 Å (154°), 2/3 opposed; Gd–S–Gd at 5.46 Å (140°) and 5.48 Å (141°), 1/3 opposed; and Gd–S–Gd at 5.68 Å (143°), all parallel.", "No state is clearly lower than this one, of those found from 17 collinear starts. The list's distances and energies, per Gd, are from rougher runs with fewer k-points, on the structure relaxed from parallel spins. With the full k-points, and relaxed only where that promised a gain, this state lies 1.2 meV per Gd below parallel spins. Relaxing this order promised next to no gain, so its structure is the one to which the parallel start relaxed. In the rougher runs, an opposed order at −0.4 meV per Gd has a gap in r²SCAN that is 0.09 eV wider than parallel spins'. The list leaves out further states, from −1.2 up."]}}